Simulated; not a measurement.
{"material": "Pm-3m MgAu(100) on P4₂/mnm ZnSb₂O₆(100)", "family": "metals on semiconductors and insulators", "design": {"substrate": "ZnSb2O6", "film": "MgAu", "fit": 1}, "method": "One abrupt interface between two stoichiometric slabs in vacuum, at 0 K, with the film strained to the substrate. Each crystal was relaxed beforehand in r²SCAN+rVV10 in VASP. The learned potential PET-MAD ranked its faces and endings, and with D3 chose the arrangement, and but for a ferromagnet set the film's thinning and inner displacements and each slab's far face, which DFT holds as they are. r²SCAN+rVV10 in our DFT code (PAW, 480 eV, dipole correction) relaxed up to 6 Å on each side of the interface, and the same atoms of each slab alone, for up to three pairs of endings. The values are those of the pair with the highest work of separation less what its two cuts cost in the potential. Band edges are those of the unstrained bulk crystals in HSE06, plus any spin–orbit shift from r²SCAN in VASP, lined up by the atoms' potentials in each slab's middle, and followed to the interface along any field there.", "check_against_measurements": {"summary": "The barriers were compared with published measurements on 249 pairs, whatever face was measured and with a pair's two barriers related by its measured gap, and were 0.45 eV off for electrons and 0.53 for holes (root mean square), with the largest misses on wide gaps. Their differences between two substrates under one metal beat predicting none, though for electrons only narrowly without the gaps of over 5 eV, but those between two metals on one substrate didn't: they were 0.44 eV off against 0.38, though 70% of those measured at 0.2 eV or more had the right sign. The works were compared with those of 62 pairs, mostly from liquid drops on ceramics or glass and then raised by 28% (the median by which the solid metals' calculated surface energies exceed their liquids' measured surface tensions), and were 0.76 J/m² too high on average, most of all on nitrides, SiC and diamond, and their differences were worse than predicting none (1.04 against 0.54 J/m²). The dipole is unchecked. Where two metals' barriers were calculated to differ by 0.65 eV or more, the measured difference was typically a third of that, so a ranking of metals is the calculation's, and may not hold in real contacts. The 25 electron barriers that were calculated at 0.6 eV or less, with 1.5 eV or more for holes, were 0.5 eV too low on average. About a fifth of the library was added after this comparison: most of its magnets, ordered alloys and semimetals, every crystal of over 24 atoms, and those with Pr, Nd or a noble gas. Eleven electron barriers with those metals, seven of them Cr's, were then 0.77 eV off, or 0.43 without Cr on BN, which was 2.2 eV too low. Three more were stopped unfinished.", "properties": {"electron barrier": {"bar": "missed, with an error in a change of substrate of 0.63 eV, against a bar of 0.40 and 1.31 for predicting no change", "least_change_taken_as_resolved": "0.65 eV"}, "hole barrier": {"bar": "missed, with an error in a change of substrate of 0.80 eV, against a bar of 0.40 and 1.71 for predicting no change", "least_change_taken_as_resolved": "0.8 eV"}}, "failed": {"a barrier's change between two metals on one substrate": "an error of 0.44 eV, against a bar of 0.40 and 0.38 for predicting no change", "work of separation": "an error in a change of 1.04 J/m², against a bar of 0.45 and 0.54 for predicting no change"}}, "known_limit": "Against measurements of liquid metals on crystals with a gap, this method's works of separation did worse than predicting no change. They are those of ideal, clean faces, and can be many times the measured ones, above all on diamond, SiC and nitrides.", "warnings": ["Nothing tests whether the two crystals would react, or whether this interface could be grown. Other faces, endings or oxygen contents can give very different values."], "caution": "Some of these results are doubtful; see the notes after them.", "substrate": {"formula": "ZnSb2O6", "space_group": "P4_2/mnm", "lattice_lengths_A": [4.668, 4.668, 9.299], "face": "(100)", "cells_in_the_ending": 1, "outer_planes_before_relaxing": "O₃, ZnSb₂ at 0.9 Å, O₃ at 1.8 Å, O₃ at 2.3 Å", "hse06_gap_eV": 2.81, "spin_orbit_coupling_included": true, "bare_ionisation_energy_eV": 9.42, "bare_electron_affinity_eV": 6.6}, "film": {"formula": "MgAu", "space_group": "Pm-3m", "lattice_lengths_A": [3.253, 3.253, 3.253], "face": "(100)", "cells_in_the_ending": 1, "outer_planes_before_relaxing": "Mg, Au at 1.6 Å", "bare_work_function_eV": 3.47}, "fit": "4 cells of MgAu(100) on 1 of ZnSb₂O₆(100), with [011] along [010], in 43.4 Å² and 104 atoms; the film is strained by +1.5% and +1.1% in the plane and −1.7% along its normal", "values": {"electron_barrier_eV": -0.09, "hole_barrier_eV": 2.9, "work_of_separation_J_per_m2": 2.96, "shortest_distance_across_A": 1.94, "interface_dipole_eV": -3.04}, "standard_errors": {"electron_barrier_eV": 0.2, "hole_barrier_eV": 0.2}, "definitions": {"electron_barrier_eV": "The substrate's conduction edge less the Fermi level.", "hole_barrier_eV": "The Fermi level less the substrate's valence edge.", "work_of_separation_J_per_m2": "The energy to part the interface into two relaxed slabs, with the film still strained.", "shortest_distance_across_A": "The shortest distance between an atom of the substrate and one of the film.", "interface_dipole_eV": "How far joining raises the film's levels against the substrate's, from where a common vacuum level puts them.", "standard_errors": "Rough allowances for tied endings, a field in a slab or charge in r²SCAN's bands. They aren't statistical, and leave out the method's own error."}, "search": ["the learned potential PET-MAD, with D3's dispersion, relaxed 32 placings of 2 pairs of endings, and has a work of separation of 3.13 J/m² for this one", "ZnSb₂O₆ ends, before relaxing and in one cell of its face, in O₃, ZnSb₂ at 0.9 Å, O₃ at 1.8 Å, O₃ at 2.3 Å", "MgAu ends, before relaxing and in one cell of its face, in Mg, Au at 1.6 Å"], "other_endings": [], "bonding": "shortest distance across 1.94 Å (Mg–O, the film's atom first); contacts within 1.17 times their covalent radii and 0.7 Å of both atoms' shortest: Mg–O 13.8 per nm² at 1.94–2.02 Å", "structure": {"cell_A": [[4.668, 0.0, 0.0], [0.0, 9.299, 0.0], [0.0, 0.0, 44.8]], "symbols": "O O O Zn Sb Sb O O O O O O Zn Sb Sb O O O O O O Zn Sb Sb O O O O O O Zn Sb Sb O O O O O O Zn Sb Sb O O O O O O Zn Sb Sb O O O O O O Zn Sb Sb O O O O O O Zn Sb Sb O O O Au Mg Au Mg Au Mg Au Mg Au Mg Au Mg Au Mg Au Mg Au Mg Au Mg Au Mg Au Mg Au Mg Au Mg Au Mg Au Mg", "substrate_atoms": 72, "positions_from_the_learned_potential_A": [[2.95, 6.35, 6.9], [2.94, 2.95, 6.9], [3.11, 0.0, 7.06], [2.57, 4.65, 7.74], [2.39, 1.57, 8.05], [2.39, 7.73, 8.05], [1.29, 9.3, 8.76], [1.24, 3.0, 8.84], [1.24, 6.3, 8.84], [3.66, 7.72, 9.51], [3.67, 1.58, 9.51], [3.71, 4.65, 9.47], [0.03, 0.0, 10.4], [4.65, 6.2, 10.35], [4.65, 3.1, 10.35], [0.89, 4.65, 11.22], [0.94, 1.61, 11.27], [0.95, 7.69, 11.27], [3.27, 6.25, 11.78], [3.27, 3.05, 11.78], [3.23, 0.0, 11.82], [2.33, 4.65, 12.7], [2.33, 1.56, 12.7], [2.33, 7.74, 12.7], [1.45, 0.0, 13.58], [1.4, 3.04, 13.63], [1.4, 6.26, 13.63], [3.74, 7.69, 14.1], [3.74, 1.61, 14.1], [3.78, 4.65, 14.15], [0.0, 0.0, 15.03], [0.0, 6.21, 15.03], [0.0, 3.09, 15.03], [0.88, 4.65, 15.92], [0.93, 1.61, 15.96], [0.93, 7.69, 15.96], [3.26, 6.26, 16.44], [3.26, 3.04, 16.44], [3.22, 0.0, 16.48], [2.33, 4.65, 17.37], [2.33, 1.56, 17.37], [2.33, 7.74, 17.37], [1.45, 0.0, 18.25], [1.4, 3.04, 18.3], [1.4, 6.26, 18.3], [3.74, 7.69, 18.77], [3.74, 1.61, 18.77], [3.78, 4.65, 18.82], [0.0, 0.0, 19.7], [0.0, 6.21, 19.7], [0.0, 3.09, 19.7], [0.88, 4.64, 20.62], [0.88, 1.62, 20.68], [0.9, 7.68, 20.66], [3.24, 6.23, 21.11], [3.23, 3.06, 21.11], [3.19, 9.29, 21.07], [2.28, 4.66, 22.13], [2.36, 1.55, 21.99], [2.35, 7.72, 22.01], [1.5, 0.01, 22.85], [1.5, 2.95, 23.16], [1.45, 6.32, 23.11], [3.77, 7.82, 23.39], [3.75, 1.48, 23.42], [3.98, 4.6, 23.29], [0.18, 9.27, 24.18], [4.54, 6.23, 24.45], [4.58, 3.02, 24.36], [1.27, 4.99, 25.57], [0.93, 1.27, 25.61], [0.94, 7.78, 25.48], [0.03, 2.05, 37.9], [2.37, 2.05, 36.48], [0.04, 2.05, 34.79], [2.37, 2.05, 33.21], [4.67, 2.05, 31.63], [2.31, 2.02, 30.02], [4.59, 2.11, 28.5], [2.34, 2.04, 26.69], [0.03, 6.7, 37.9], [2.37, 6.7, 36.48], [0.04, 6.7, 34.79], [2.37, 6.7, 33.21], [4.63, 6.72, 31.63], [2.2, 6.69, 29.95], [4.41, 6.71, 28.46], [2.28, 6.54, 26.27], [2.37, 4.37, 37.9], [0.03, 4.37, 36.48], [2.37, 4.38, 34.79], [0.04, 4.38, 33.21], [2.4, 4.39, 31.61], [0.07, 4.41, 30.05], [2.45, 4.29, 28.47], [0.08, 4.42, 26.97], [2.37, 9.02, 37.9], [0.03, 9.02, 36.48], [2.37, 9.03, 34.79], [0.04, 9.03, 33.21], [2.48, 8.99, 31.59], [0.21, 9.03, 30.02], [2.7, 9.05, 28.4], [0.46, 9.07, 26.84]], "relaxed_positions_A": [[2.95, 6.35, 6.9], [2.94, 2.95, 6.9], [3.11, 0.0, 7.06], [2.57, 4.65, 7.74], [2.39, 1.57, 8.05], [2.39, 7.73, 8.05], [1.29, 9.3, 8.76], [1.24, 3.0, 8.84], [1.24, 6.3, 8.84], [3.66, 7.72, 9.51], [3.67, 1.58, 9.51], [3.71, 4.65, 9.47], [0.03, 0.0, 10.4], [4.65, 6.2, 10.35], [4.65, 3.1, 10.35], [0.89, 4.65, 11.22], [0.94, 1.61, 11.27], [0.95, 7.69, 11.27], [3.27, 6.25, 11.78], [3.27, 3.05, 11.78], [3.23, 0.0, 11.82], [2.33, 4.65, 12.7], [2.33, 1.56, 12.7], [2.33, 7.74, 12.7], [1.45, 0.0, 13.58], [1.4, 3.04, 13.63], [1.4, 6.26, 13.63], [3.74, 7.69, 14.1], [3.74, 1.61, 14.1], [3.78, 4.65, 14.15], [0.0, 0.0, 15.03], [0.0, 6.21, 15.03], [0.0, 3.09, 15.03], [0.88, 4.65, 15.92], [0.93, 1.61, 15.96], [0.93, 7.69, 15.96], [3.26, 6.26, 16.44], [3.26, 3.04, 16.44], [3.22, 0.0, 16.48], [2.33, 4.65, 17.37], [2.33, 1.56, 17.37], [2.33, 7.74, 17.37], [1.45, 0.0, 18.25], [1.4, 3.04, 18.3], [1.4, 6.26, 18.3], [3.74, 7.69, 18.77], [3.74, 1.61, 18.77], [3.78, 4.65, 18.82], [0.0, 0.0, 19.7], [0.0, 6.21, 19.7], [0.0, 3.09, 19.7], [0.89, 4.64, 20.6], [0.9, 1.63, 20.66], [0.91, 7.68, 20.63], [3.24, 6.24, 21.09], [3.24, 3.06, 21.1], [3.19, 9.3, 21.05], [2.28, 4.67, 22.14], [2.37, 1.55, 21.98], [2.35, 7.73, 22.0], [1.49, 0.01, 22.82], [1.5, 2.95, 23.14], [1.43, 6.33, 23.08], [3.78, 7.83, 23.35], [3.75, 1.49, 23.41], [3.97, 4.61, 23.29], [0.19, 9.27, 24.19], [4.51, 6.25, 24.44], [4.59, 3.03, 24.35], [1.17, 4.99, 25.51], [0.92, 1.24, 25.62], [0.92, 7.76, 25.46], [0.05, 2.0, 37.86], [2.39, 2.0, 36.44], [0.06, 2.0, 34.75], [2.39, 2.0, 33.18], [4.65, 2.01, 31.61], [2.32, 1.97, 30.04], [4.62, 2.06, 28.56], [2.33, 1.95, 26.75], [0.05, 6.65, 37.86], [2.39, 6.65, 36.44], [0.06, 6.65, 34.75], [2.39, 6.65, 33.18], [4.62, 6.68, 31.6], [2.21, 6.63, 29.93], [4.45, 6.68, 28.48], [2.24, 6.5, 26.26], [2.39, 4.32, 37.86], [0.05, 4.32, 36.44], [2.39, 4.33, 34.75], [0.06, 4.33, 33.18], [2.45, 4.33, 31.59], [0.11, 4.37, 30.07], [2.48, 4.23, 28.51], [0.13, 4.38, 27.03], [2.39, 8.97, 37.86], [0.05, 8.97, 36.44], [2.39, 8.98, 34.75], [0.06, 8.98, 33.18], [2.52, 8.93, 31.56], [0.24, 8.99, 30.03], [2.69, 9.0, 28.44], [0.45, 9.02, 26.87]], "largest_force_eV_per_A": 0.051}, "notes_on_the_results": {"warnings": ["The Fermi level has reached r²SCAN's own conduction band, whose carriers hold it back, so the barriers are less sure. The edges are read just behind the relaxed atoms.", "A negative barrier's size isn't reliable, since the edges were corrected after the charge had settled, and the k-mesh misses the band's extremum. It means that there is little or no barrier, and that the other is about the gap."]}, "run_times": ["structure search with the learned potential PET-MAD and D3 (104 atoms): 268 s on 16 vCPUs (AMD EPYC).", "r²SCAN+rVV10 potentials and edges of a bulk crystal in our DFT code (18 atoms): 7 s on 16 vCPUs (AMD EPYC).", "HSE06 band edges of a bulk crystal in our DFT code (18 atoms): 8 s on 16 vCPUs (AMD EPYC).", "r²SCAN+rVV10 relaxation of a slab in our DFT code, 3 runs (32 to 104 atoms): 51 to 800 s each on 16 vCPUs (AMD EPYC, Intel Xeon).", "r²SCAN+rVV10 single point of a slab in our DFT code, 3 runs (32 to 104 atoms): 22 to 268 s each on 16 vCPUs (AMD EPYC, Intel Xeon)."]}